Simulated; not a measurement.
{"property": "segregation of a dopant, solute or vacancy to a planar fault", "host": "AlN", "host_structure": "wurtzite", "fault": "I1 stacking fault on (0 0 0 1)", "guest": "Zr on a site of Al, at a charge of +1", "series": ["Guests on sites of Al at the I1 stacking fault on (0 0 0 1) in wurtzite AlN"], "definition": "A segregation energy is that of the cell with the guest at a site, less that with it at the reference, 13.4 Å from the fault's middle. A negative one means that the fault binds the guest. The cell has a uniform background of opposite charge, and no free carriers. The record is for this charge alone, which needn't be the stable one. The fault is polar: in r²SCAN an electron's potential energy steps by −0.291 eV across it, as the height rises towards the cation face. So a positive guest lies 0.291 eV higher anywhere above the fault, until free carriers screen the step. Its energies are shifted to count from the crystal on the other side, with the repeated cell's own field taken out. Every method takes r²SCAN's step, so they agree more than they otherwise would.", "method": "r²SCAN, with plane waves and PAW, in a fixed periodic cell of 264 sites, in which the faults lie 27 Å apart and the guest 10.8 Å from its images. The learned potential PET-MAD, which knows no charge, relaxed 24 starts, with the guest or its neighbours pushed off each site. r²SCAN relaxed every atom, from each ideal site, shaken and without symmetry. The plane waves faded out smoothly about a cutoff of 510 eV, with Gaussian smearing of 0.01 eV, and energies are taken to zero width. The k-mesh was 2×2×1, shifted off Γ. The DFT code's search for lower electronic states ran on each final structure, and included magnetic ones. HSE06 and PBEsol repeated the main sites as single points on r²SCAN's structures, at 480 and 480 eV. The structures were scaled by 1.002 for PBEsol, which brings the pure host to that functional's own volume. There is no spin–orbit coupling, and no vibration or temperature. Neighbours are listed out to 2.30 Å, or to 1.22 times the nearest one's distance if that is more.", "known_errors": "No segregation energy has been checked against a measurement. Wider or longer cells moved ten guests' energies by 0.003 eV (3%) on average, and at most by 0.019. A search with about three times the starts, and harder shakes, changed one of 32 cases drawn at random by over 0.01 eV: an interstitial H, by 0.08. None of those guests had a lone pair.", "segregation_energy_on_the_site_nearest_the_fault's_middle_eV": {"r2SCAN": 0.015, "HSE06": 0.02, "PBEsol": 0.023}, "agreement": "The methods agree on the sign. They span 0.008, or 41% of their mean size.", "lowest_site_near_the_fault": {"height_ang": -3.45, "segregation_energy_eV": {"r2SCAN": 0.012, "HSE06": 0.011, "PBEsol": 0.017}}, "sites": [{"height_ang": -0.96, "segregation_energy_eV": {"r2SCAN": 0.015, "HSE06": 0.02, "PBEsol": 0.023}, "r2SCAN": {"without_the_guest": {"stacking": "cubic", "neighbours_ang": "3 N at 1.889, 1 N at 1.911", "bader_charge_e": 2.5}, "neighbours_ang": "3 N at 2.037, 1 N at 2.079", "move_off_the_site_ang": 0.09, "bader_charge_e": 2.3, "gap_on_a_mesh_that_misses_the_band_edges_eV": 4.31}}, {"height_ang": 1.55, "segregation_energy_eV": {"r2SCAN": 0.367, "HSE06": 0.364, "PBEsol": 0.353}, "r2SCAN": {"without_the_guest": {"stacking": "hexagonal", "neighbours_ang": "3 N at 1.893, 1 N at 1.898", "bader_charge_e": 2.5}, "neighbours_ang": "3 N at 2.039, 1 N at 2.049", "move_off_the_site_ang": 0.04, "bader_charge_e": 2.28, "gap_on_a_mesh_that_misses_the_band_edges_eV": 4.31}}, {"height_ang": -3.45, "segregation_energy_eV": {"r2SCAN": 0.012, "HSE06": 0.011, "PBEsol": 0.017}, "r2SCAN": {"without_the_guest": {"stacking": "hexagonal", "neighbours_ang": "3 N at 1.889, 1 N at 1.899", "bader_charge_e": 2.5}, "neighbours_ang": "3 N at 2.038, 1 N at 2.065", "move_off_the_site_ang": 0.09, "bader_charge_e": 2.31, "gap_on_a_mesh_that_misses_the_band_edges_eV": 4.44}}, {"height_ang": 4.04, "segregation_energy_eV": {"r2SCAN": 0.309}, "r2SCAN": {"without_the_guest": {"stacking": "hexagonal", "neighbours_ang": "3 N at 1.889, 1 N at 1.898", "bader_charge_e": 2.5}, "neighbours_ang": "3 N at 2.037, 1 N at 2.063", "move_off_the_site_ang": 0.09, "bader_charge_e": 2.31, "gap_on_a_mesh_that_misses_the_band_edges_eV": 4.2}}, {"height_ang": 11.52, "segregation_energy_eV": {"r2SCAN": 0.292}, "r2SCAN": {"without_the_guest": {"stacking": "hexagonal", "neighbours_ang": "3 N at 1.889, 1 N at 1.898", "bader_charge_e": 2.5}, "neighbours_ang": "3 N at 2.038, 1 N at 2.064", "move_off_the_site_ang": 0.09, "bader_charge_e": 2.31, "gap_on_a_mesh_that_misses_the_band_edges_eV": 4.32}}, {"height_ang": -13.41, "role": "the reference", "stands_at_eV": 0.0, "r2SCAN": {"without_the_guest": {"stacking": "hexagonal", "neighbours_ang": "3 N at 1.889, 1 N at 1.898", "bader_charge_e": 2.5}, "neighbours_ang": "3 N at 2.038, 1 N at 2.064", "move_off_the_site_ang": 0.09, "bader_charge_e": 2.31, "gap_on_a_mesh_that_misses_the_band_edges_eV": 4.38}}], "clean_fault_r2SCAN": {"energy_mJ_per_m2": 105, "expansion_along_the_normal_ang": 0.036, "volume_for_each_site_ang3": 10.42}, "perfect_crystal_r2SCAN": {"space_group": "P6_3mc (186)", "unstrained_cell_to_which_the_indices_refer": {"a_ang": 3.107, "b_ang": 3.107, "c_ang": 4.979, "alpha": 90.0, "beta": 90.0, "gamma": 120.0}, "bulk_modulus_at_fixed_shape_and_sites_GPa": 211, "unstrained_gap_eV": 4.91}, "structures_r2SCAN": {"about": "The atoms are those nearest the guest, in Å from it, with z along the fault's normal.", "cell_ang": [[9.321, -5.382, 0.0], [0.0, 10.763, 0.0], [-1.554, 0.897, 27.42]], "at_a_height_of_-0.96_ang": ["Zr 0.000 0.000 0.000", "N 0.000 1.956 -0.568", "N -1.694 -0.978 -0.568", "N 1.694 -0.978 -0.568", "N 0.000 0.000 2.079", "N 0.000 0.000 -2.920", "Al 0.000 1.854 -2.478", "Al -1.605 -0.927 -2.478", "Al 1.605 -0.927 -2.478", "Al 1.589 2.752 0.082", "Al 3.178 0.000 0.083", "Al -1.589 -2.752 0.082", "Al 1.589 -2.752 0.082", "Al -3.178 0.000 0.082", "Al -1.589 2.752 0.082", "Al -1.584 0.914 2.638", "Al 1.584 0.914 2.638", "Al 0.000 -1.829 2.638"], "at_the_reference": ["Zr 0.000 0.000 0.000", "N 1.695 0.978 -0.568", "N 0.000 -1.957 -0.568", "N -1.695 0.978 -0.568", "N 0.000 0.000 2.064", "N 0.000 0.000 -2.921", "Al 1.605 0.927 -2.476", "Al 0.000 -1.853 -2.476", "Al -1.605 0.927 -2.476", "Al 1.592 2.750 0.084", "Al 3.177 0.004 0.084", "Al -1.585 -2.753 0.084", "Al 1.585 -2.753 0.084", "Al -3.177 0.004 0.084", "Al -1.592 2.750 0.084", "Al 1.586 0.915 2.621", "Al 0.000 -1.831 2.621", "Al -1.586 0.915 2.621"]}, "run_times": ["r²SCAN relaxation of the perfect crystal, in the DFT code (4 atoms): 10 s on 8 vCPUs (AMD EPYC).", "r²SCAN relaxation of a fault, with single points of it and of the perfect crystal, in the DFT code, 2 runs (22 to 38 atoms): 43 to 101 s each on 16 vCPUs (AMD EPYC).", "a search of a guest's sites and forms on the learned potential PET-MAD (264 atoms): 115 s on 16 vCPUs (Intel Xeon).", "r²SCAN runs of the wide cell without a guest, in the DFT code, 2 runs (264 atoms): 26 to 72 s each on 16 vCPUs (AMD EPYC).", "r²SCAN relaxation and single point of a guest at one site, in the DFT code, 6 runs (264 atoms): 227 to 544 s each on 16 vCPUs (AMD EPYC, Intel Xeon).", "HSE06 single points on r²SCAN's structures, in the DFT code (264 atoms): 2,360 s on 32 vCPUs (AMD EPYC 9755).", "PBEsol search for the perfect crystal's volume, in the DFT code (4 atoms): 4 s on 8 vCPUs (AMD EPYC).", "PBEsol single points on r²SCAN's structures, in the DFT code, 4 runs (264 atoms): 119 to 211 s each on 16 vCPUs (AMD EPYC 9755, Intel Xeon 6975P-C)."]}